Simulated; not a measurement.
{"formula": "Sr3Pd2O6", "space_group": "C2/c", "property": "orbital make-up of the electronic states", "method": {"name": "r²SCAN, with Löwdin's projections of the states", "program": "our DFT code", "known_error": "In our tests on 61 crystals, our DFT code and VASP agreed within 0.05 eV on a centre and 1 point on a share nine times in ten, but another choice of orbitals often changes a share by 10 to 60% of itself, and typically moves a centre by 0.1 eV, or by 0.3 for an early metal's d and 0.7 for a metal's p."}, "notes": ["Our DFT code projects the states on free atoms' orbitals, made orthogonal by Löwdin's method, and our own script averages over energy, so counts and shares are approximate.", "A shell's centre is the mean energy of the middle 80% of its filled states, over all its element's atoms, and its marks are the means around their 10% and 90% points. Its count includes its share of the bonds, so a formally empty shell has one too.", "What a shell has below the lowest energy that is counted, as in the 2s bands of N, O and F, is left out, so its count can be short.", "Energies are from the valence-band top, and states are counted down to −12 eV. A shell may have gaps between its marks, so its centre is a mean and needn't be a level. Weight in a distant band can pull a mark far out, and the centre too.", "The shares of the highest filled and the lowest empty state are means over any states that are degenerate with them. Those within 0.3 eV can differ, since a flatter band nearby can outweigh that state.", "The rest of the states lies in shells that aren't named, such as most elements' outer s, or in no orbital, as between the atoms. Most metals' empty p shells aren't projected on, so their neighbours' counts and shares take in part of that weight.", "The empty d shell of Sr is projected on for the shares, and not for the counts.", "The d shell of Sr is wide enough to take in part of the neighbours' states, so its weight in the filled states can be too high.", "The remaining notes are on the crystal's structure and ground state.", "In our tests on compounds of Rh, Ir, Pd, Pt or Au with oxygen or a halogen, the gap in r²SCAN was typically 30 to 50% narrower than HSE06's, which may itself be too wide."], "values": {"filled_shells": {"Pd 4d": {"electrons_per_atom": 8.2, "centre_eV": -2.97, "lower_mark_eV": -5.6, "upper_mark_eV": -0.4}, "O 2p": {"electrons_per_atom": 5.1, "centre_eV": -2.64, "lower_mark_eV": -5.3, "upper_mark_eV": -0.6}}, "shares_within_0.3_eV_of_the_valence_band_top_percent": {"O 2p": 51, "Pd 4d": 44, "Sr 4d": 3, "the rest": 3}, "shares_within_0.3_eV_of_the_conduction_band_bottom_percent": {"Pd 4d": 44, "O 2p": 44, "Sr 4d": 4, "the rest": 8}, "shares_of_the_highest_filled_state_percent": {"O 2p": 49, "Pd 4d": 45, "Sr 4d": 4, "the rest": 2}, "shares_of_the_lowest_empty_state_percent": {"O 2p": 45, "Pd 4d": 44, "Sr 4d": 2, "the rest": 8}}, "structure": {"cell": {"a": 9.382, "b": 9.823, "c": 6.738, "beta": 90.57}, "sites": [["Sr", "4e", 0, 0.0964, 0.25], ["Sr", "8f", 0.1849, 0.4254, 0.3735], ["Pd", "4c", 0.25, 0.25, 0], ["Pd", "4e", 0, 0.6836, 0.25], ["O", "8f", 0.0555, 0.331, 0.0436], ["O", "8f", 0.1532, 0.07, 0.933], ["O", "8f", 0.2168, 0.3158, 0.7187]], "relaxed_in": "r²SCAN", "starting_structure": "a guess, made by putting other elements into another crystal's structure, and relaxing or resizing it with learned potentials"}, "ground_state": {"method": "r²SCAN", "program": "our DFT code", "energy_above_hull_meV_per_atom": 0, "magnetic_order": "none"}, "run_times": {"this_property": ["Our DFT code, r²SCAN single point with density of states, 2 runs (22 atoms, 4×4×4 k-mesh, 576-point k-mesh for the density of states): 48 to 64 s each on 16 vCPUs (AMD EPYC).", "Of these, the runs added for the analysis of the shells (methods run: r²SCAN) used 13 vCPU-minutes.", "Of these, the runs added for the analysis of the band edges (methods run: r²SCAN) used 17 vCPU-minutes.", "A calculation may also rest on runs that weren't added for it."]}}